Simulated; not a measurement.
{"material": "Fm-3m NaCl(100) on Pnnm OsP₂(010)", "family": "junctions of semiconductors and insulators", "design": {"substrate": "OsP2", "film": "NaCl", "fit": 1}, "method": "One abrupt interface between two stoichiometric slabs in vacuum, at 0 K, with the film strained to the substrate. Each crystal was relaxed beforehand in r²SCAN+rVV10 in VASP. The learned potential PET-MAD ranked its faces and endings, and with D3 chose the arrangement, and but for a ferromagnet set the film's thinning and inner displacements and each slab's far face, which DFT holds as they are. r²SCAN+rVV10 in our DFT code (PAW, 480 eV, dipole correction) relaxed up to 6 Å on each side of the interface, and the same atoms of each slab alone, for up to three pairs of endings. The values are those of the pair with the highest work of separation less what its two cuts cost in the potential. Band edges are those of the unstrained bulk crystals in HSE06, plus any spin–orbit shift from r²SCAN in VASP, lined up by the atoms' potentials in each slab's middle, and followed to the interface along any field there.", "check_against_measurements": {"summary": "The valence offsets were compared with published measurements on 103 pairs, whatever face was measured, and the conduction offsets on 40, many of them derived from measured gaps. They were 0.91 and 0.93 eV off (root mean square). Half of the valence offsets were within 0.38 eV, but 19 missed by over 1 eV, and the worst by 3.9 eV. Sorted afterwards, those with a face that is said to be made neutral by a partly filled plane, or with a warning of a field, did no better than predicting no change, and those with a gap of over 6 eV were about 1.2 eV off. The work and the dipole are unchecked. About a fifth of the library was added after this comparison: most of its magnets, ordered alloys and semimetals, every crystal of over 24 atoms, and those with Pr, Nd or a noble gas.", "properties": {"valence offset": {"bar": "missed, with a mean error in a change of 0.92 eV, against a bar of 0.35 and 1.76 for predicting no change", "least_change_taken_as_resolved": "0.95 eV"}, "conduction offset": {"bar": "missed, with a mean error in a change of 0.70 eV, against a bar of 0.35 and 1.42 for predicting no change", "least_change_taken_as_resolved": "0.95 eV"}}}, "known_limit": "Our DFT code often warns that a k-mesh, which is shifted off Γ, lacks the crystal's symmetry. For 107 bulk crystals with that warning, the HSE06 gaps were within 0.1 eV of VASP's. Its effect on the slabs is untested.", "warnings": ["Nothing tests whether the two crystals would react, or whether this interface could be grown. Other faces, endings or oxygen contents can give very different values."], "caution": "Some of these results are doubtful; see the notes after them.", "substrate": {"formula": "OsP2", "space_group": "Pnnm", "lattice_lengths_A": [5.088, 5.895, 2.931], "face": "(010)", "cells_in_the_ending": 1, "outer_planes_before_relaxing": "P, Os at 0.7 Å, P at 1.5 Å, P at 2.9 Å", "hse06_gap_eV": 1.38, "spin_orbit_coupling_included": true, "bare_ionisation_energy_eV": 6.28, "bare_electron_affinity_eV": 4.9}, "film": {"formula": "NaCl", "space_group": "Fm-3m", "lattice_lengths_A": [5.551, 5.551, 5.551], "face": "(100)", "cells_in_the_ending": 1, "outer_planes_before_relaxing": "NaCl, NaCl at 2.8 Å", "hse06_gap_eV": 6.69, "spin_orbit_coupling_included": false, "bare_ionisation_energy_eV": 7.57, "bare_electron_affinity_eV": 0.89}, "fit": "6 cells of NaCl(100) on 6 of OsP₂(010), with [03-1] along [001], in 89.5 Å² and 228 atoms; the film is strained by +1.7% and −4.9% in the plane and +0.9% along its normal", "values": {"valence_offset_eV": -2.56, "conduction_offset_eV": 2.75, "work_of_separation_J_per_m2": 0.28, "shortest_distance_across_A": 2.77, "interface_dipole_eV": -1.26, "alignment": "straddling (type I), with the lower conduction edge in OsP₂ and the higher valence edge in OsP₂"}, "standard_errors": {}, "definitions": {"valence_offset_eV": "The film's valence edge less the substrate's.", "conduction_offset_eV": "The film's conduction edge less the substrate's.", "work_of_separation_J_per_m2": "The energy to part the interface into two relaxed slabs, with the film still strained.", "shortest_distance_across_A": "The shortest distance between an atom of the substrate and one of the film.", "interface_dipole_eV": "How far joining raises the film's levels against the substrate's, from where a common vacuum level puts them."}, "search": ["the learned potential PET-MAD, with D3's dispersion, relaxed 32 placings, and has a work of separation of 0.43 J/m² for this one", "OsP₂ ends, before relaxing and in one cell of its face, in P, Os at 0.7 Å, P at 1.5 Å, P at 2.9 Å", "NaCl ends, before relaxing and in one cell of its face, in NaCl, NaCl at 2.8 Å"], "other_endings": [], "bonding": "shortest distance across 2.77 Å (Cl–Os, the film's atom first); contacts within 1.17 times their covalent radii and 0.7 Å of both atoms' shortest: Cl–Os 1.1 per nm² at 2.77 Å, Na–P 3.4 per nm² at 2.88–3.13 Å", "structure": {"cell_A": [[-8.794, 0.0, 0.0], [-2.931, -10.176, 0.0], [0.0, 0.0, 56.0]], "symbols": "P Os P P Os P P Os P P Os P P Os P P Os P P Os P P Os P P Os P P Os P P Os P P Os P P Os P P Os P P Os P P Os P P Os P P Os P P Os P P Os P P Os P P Os P P Os P P Os P P Os P P Os P P Os P P Os P P Os P P Os P P Os P P Os P P Os P P Os P P Os P P Os P P Os P P Os P P Os P P Os P P Os P P Os P P Os P P Os P P Os P P Os P P Os P P Os P Na Cl Na Cl Na Cl Na Cl Na Cl Na Cl Na Cl Na Cl Na Cl Na Cl Na Cl Na Cl Na Cl Na Cl Na Cl Na Cl Na Cl Na Cl Na Cl Na Cl Na Cl Na Cl Na Cl Na Cl Na Cl Na Cl Na Cl Na Cl Na Cl Na Cl Na Cl Na Cl Na Cl Na Cl Na Cl Na Cl Na Cl Na Cl Na Cl Na Cl Na Cl Na Cl", "substrate_atoms": 144, "positions_from_the_learned_potential_A": [[-8.79, -0.82, 6.99], [-7.33, -2.48, 7.85], [-8.79, -4.21, 8.48], [-7.33, -1.72, 9.94], [-8.79, -5.08, 10.7], [-7.33, -3.39, 11.43], [-8.79, -0.83, 12.89], [-7.33, -2.54, 13.63], [-8.79, -4.26, 14.38], [-7.33, -1.72, 15.83], [-8.79, -5.09, 16.58], [-7.33, -3.37, 17.33], [-8.79, -0.83, 18.78], [-7.33, -2.54, 19.53], [-8.79, -4.26, 20.28], [-7.33, -1.72, 21.73], [-8.79, -5.09, 22.48], [-7.33, -3.37, 23.22], [-8.79, -0.82, 24.69], [-7.33, -2.53, 25.42], [-8.8, -4.25, 26.14], [-7.32, -1.67, 27.63], [-8.77, -4.99, 28.23], [-7.31, -3.34, 29.12], [-5.86, -0.82, 6.99], [-4.4, -2.48, 7.85], [-5.86, -4.21, 8.48], [-4.4, -1.72, 9.94], [-5.86, -5.08, 10.7], [-4.39, -3.39, 11.43], [-5.86, -0.83, 12.89], [-4.4, -2.54, 13.63], [-5.86, -4.26, 14.38], [-4.4, -1.72, 15.83], [-5.86, -5.09, 16.58], [-4.4, -3.37, 17.33], [-5.86, -0.83, 18.78], [-4.4, -2.54, 19.53], [-5.86, -4.26, 20.28], [-4.4, -1.72, 21.73], [-5.86, -5.09, 22.48], [-4.4, -3.37, 23.22], [-5.86, -0.85, 24.67], [-4.4, -2.54, 25.41], [-5.86, -4.26, 26.14], [-4.4, -1.67, 27.61], [-5.88, -5.01, 28.22], [-4.44, -3.35, 29.09], [-8.79, -5.9, 6.99], [-7.33, -7.56, 7.85], [-8.79, -9.3, 8.48], [-7.33, -6.81, 9.94], [-8.79, -10.17, 10.7], [-7.33, -8.48, 11.43], [-8.79, -5.92, 12.89], [-7.33, -7.63, 13.63], [-8.79, -9.35, 14.38], [-7.33, -6.8, 15.83], [-5.86, 0.0, 16.58], [-7.33, -8.46, 17.33], [-8.79, -5.92, 18.78], [-7.33, -7.63, 19.53], [-8.79, -9.35, 20.28], [-7.33, -6.8, 21.73], [-5.86, 0.0, 22.48], [-7.33, -8.46, 23.22], [-8.79, -5.94, 24.67], [-7.33, -7.63, 25.41], [-8.8, -9.35, 26.15], [-7.33, -6.77, 27.63], [-8.78, -10.1, 28.23], [-7.34, -8.44, 29.17], [-2.93, -0.82, 6.99], [-1.47, -2.48, 7.85], [-2.93, -4.21, 8.48], [-1.46, -1.72, 9.94], [-2.93, -5.08, 10.7], [-1.46, -3.39, 11.43], [-2.93, -0.83, 12.89], [-1.47, -2.54, 13.63], [-2.93, -4.26, 14.38], [-1.47, -1.72, 15.83], [-2.93, -5.09, 16.58], [-1.47, -3.37, 17.33], [-2.93, -0.83, 18.78], [-1.47, -2.54, 19.53], [-2.93, -4.26, 20.28], [-1.47, -1.72, 21.73], [-2.93, -5.09, 22.48], [-1.47, -3.37, 23.22], [-2.93, -0.85, 24.67], [-1.47, -2.54, 25.42], [-2.93, -4.26, 26.19], [-1.49, -1.67, 27.63], [-2.92, -5.04, 28.33], [-1.43, -3.33, 29.1], [-5.86, -5.9, 6.99], [-4.4, -7.56, 7.85], [-5.86, -9.3, 8.48], [-4.4, -6.81, 9.94], [-5.86, -10.17, 10.7], [-4.39, -8.48, 11.43], [-5.86, -5.92, 12.89], [-4.4, -7.63, 13.63], [-5.86, -9.35, 14.38], [-4.4, -6.8, 15.83], [-2.93, 0.0, 16.58], [-4.4, -8.46, 17.33], [-5.86, -5.92, 18.78], [-4.4, -7.63, 19.53], [-5.86, -9.35, 20.28], [-4.4, -6.8, 21.73], [-2.93, 0.0, 22.48], [-4.4, -8.46, 23.22], [-5.86, -5.94, 24.67], [-4.4, -7.63, 25.42], [-5.86, -9.35, 26.14], [-4.42, -6.77, 27.63], [-5.89, -10.09, 28.22], [-4.46, -8.42, 29.11], [-2.93, -5.9, 6.99], [-10.26, -7.56, 7.85], [-2.93, -9.3, 8.48], [-10.26, -6.81, 9.94], [-2.93, -10.17, 10.7], [-10.26, -8.48, 11.43], [-2.93, -5.92, 12.89], [-10.26, -7.63, 13.63], [-2.93, -9.35, 14.38], [-10.26, -6.8, 15.83], [0.0, 0.0, 16.58], [-10.26, -8.46, 17.33], [-2.93, -5.92, 18.78], [-10.26, -7.63, 19.53], [-2.93, -9.35, 20.28], [-10.26, -6.8, 21.73], [0.0, 0.0, 22.48], [-10.26, -8.46, 23.22], [-2.93, -5.92, 24.69], [-10.26, -7.63, 25.42], [-2.93, -9.34, 26.2], [-10.24, -6.77, 27.63], [-2.95, -10.12, 28.34], [-10.2, -8.43, 29.12], [-8.26, -6.83, 48.9], [-7.53, -4.29, 49.01], [-7.52, -4.28, 46.17], [-1.43, -3.44, 46.14], [-6.8, -1.74, 43.35], [-7.54, -4.29, 43.35], [-7.54, -4.29, 40.55], [-4.85, -5.13, 40.55], [-6.8, -1.74, 37.75], [-7.54, -4.29, 37.75], [-7.54, -4.33, 34.96], [-6.86, -1.77, 34.9], [-6.73, -1.91, 31.96], [-7.67, -4.44, 32.22], [-2.89, -8.53, 48.9], [-2.16, -5.98, 49.01], [-2.15, -5.98, 46.17], [-4.85, -5.13, 46.14], [-1.43, -3.44, 43.35], [-2.16, -5.98, 43.35], [-2.16, -5.98, 40.55], [-8.27, -6.83, 40.55], [-1.43, -3.44, 37.75], [-2.16, -5.98, 37.75], [-2.15, -5.98, 35.06], [-1.42, -3.43, 34.81], [-1.45, -3.37, 31.94], [-2.66, -5.76, 30.85], [-3.38, -0.05, 48.9], [-5.58, -7.68, 49.01], [-5.57, -7.67, 46.17], [-8.27, -6.83, 46.14], [-4.85, -5.13, 43.35], [-5.58, -7.68, 43.35], [-5.58, -7.68, 40.55], [-2.89, -8.53, 40.55], [-4.85, -5.13, 37.75], [-5.58, -7.68, 37.75], [-5.57, -7.66, 35.0], [-4.8, -5.12, 34.95], [-4.96, -5.01, 32.15], [-5.46, -7.64, 32.34], [-6.8, -1.74, 48.9], [-8.99, -9.37, 49.01], [-8.99, -9.37, 46.17], [-2.89, -8.52, 46.14], [-8.27, -6.83, 43.35], [-9.0, -9.37, 43.35], [-9.0, -9.37, 40.55], [-3.38, -0.05, 40.55], [-8.27, -6.83, 37.75], [-9.0, -9.37, 37.75], [-8.98, -9.42, 34.94], [-8.31, -6.86, 34.91], [-8.05, -7.06, 31.98], [-9.0, -9.49, 32.23], [-1.42, -3.44, 48.9], [-0.69, -0.89, 49.01], [-0.68, -0.89, 46.17], [-3.38, -0.04, 46.14], [-2.89, -8.53, 43.35], [-0.7, -0.89, 43.35], [-0.7, -0.89, 40.55], [-6.8, -1.74, 40.55], [-2.89, -8.53, 37.75], [-0.7, -0.89, 37.75], [-0.67, -0.88, 35.07], [-2.86, -8.52, 34.8], [-2.83, -8.39, 31.82], [-0.33, -0.75, 30.88], [-4.84, -5.13, 48.9], [-4.11, -2.59, 49.01], [-4.1, -2.59, 46.17], [-6.8, -1.74, 46.14], [-3.38, -0.05, 43.35], [-4.12, -2.59, 43.35], [-4.12, -2.59, 40.55], [-1.43, -3.44, 40.55], [-3.38, -0.05, 37.75], [-4.12, -2.59, 37.75], [-4.13, -2.56, 34.99], [-3.31, -0.04, 34.96], [-6.34, -10.11, 32.11], [-4.03, -2.49, 32.31]], "relaxed_positions_A": [[-8.79, -0.82, 6.99], [-7.33, -2.48, 7.85], [-8.79, -4.21, 8.48], [-7.33, -1.72, 9.94], [-8.79, -5.08, 10.7], [-7.33, -3.39, 11.43], [-8.79, -0.83, 12.89], [-7.33, -2.54, 13.63], [-8.79, -4.26, 14.38], [-7.33, -1.72, 15.83], [-8.79, -5.09, 16.58], [-7.33, -3.37, 17.33], [-8.79, -0.83, 18.78], [-7.33, -2.54, 19.53], [-8.79, -4.26, 20.28], [-7.33, -1.72, 21.73], [-8.79, -5.09, 22.48], [-7.33, -3.37, 23.22], [-8.8, -0.83, 24.68], [-7.33, -2.54, 25.41], [-8.79, -4.25, 26.17], [-7.33, -1.69, 27.62], [-8.78, -4.99, 28.26], [-7.29, -3.32, 29.13], [-5.86, -0.82, 6.99], [-4.4, -2.48, 7.85], [-5.86, -4.21, 8.48], [-4.4, -1.72, 9.94], [-5.86, -5.08, 10.7], [-4.39, -3.39, 11.43], [-5.86, -0.83, 12.89], [-4.4, -2.54, 13.63], [-5.86, -4.26, 14.38], [-4.4, -1.72, 15.83], [-5.86, -5.09, 16.58], [-4.4, -3.37, 17.33], [-5.86, -0.83, 18.78], [-4.4, -2.54, 19.53], [-5.86, -4.26, 20.28], [-4.4, -1.72, 21.73], [-5.86, -5.09, 22.48], [-4.4, -3.37, 23.22], [-5.86, -0.84, 24.67], [-4.39, -2.55, 25.41], [-5.86, -4.26, 26.16], [-4.4, -1.7, 27.63], [-5.86, -5.03, 28.23], [-4.42, -3.35, 29.15], [-8.79, -5.9, 6.99], [-7.33, -7.56, 7.85], [-8.79, -9.3, 8.48], [-7.33, -6.81, 9.94], [-8.79, -10.17, 10.7], [-7.33, -8.48, 11.43], [-8.79, -5.92, 12.89], [-7.33, -7.63, 13.63], [-8.79, -9.35, 14.38], [-7.33, -6.8, 15.83], [-5.86, 0.0, 16.58], [-7.33, -8.46, 17.33], [-8.79, -5.92, 18.78], [-7.33, -7.63, 19.53], [-8.79, -9.35, 20.28], [-7.33, -6.8, 21.73], [-5.86, 0.0, 22.48], [-7.33, -8.46, 23.22], [-8.8, -5.93, 24.67], [-7.33, -7.63, 25.42], [-8.8, -9.35, 26.17], [-7.33, -6.78, 27.63], [-8.79, -10.11, 28.24], [-7.34, -8.43, 29.15], [-2.93, -0.82, 6.99], [-1.47, -2.48, 7.85], [-2.93, -4.21, 8.48], [-1.46, -1.72, 9.94], [-2.93, -5.08, 10.7], [-1.46, -3.39, 11.43], [-2.93, -0.83, 12.89], [-1.47, -2.54, 13.63], [-2.93, -4.26, 14.38], [-1.47, -1.72, 15.83], [-2.93, -5.09, 16.58], [-1.47, -3.37, 17.33], [-2.93, -0.83, 18.78], [-1.47, -2.54, 19.53], [-2.93, -4.26, 20.28], [-1.47, -1.72, 21.73], [-2.93, -5.09, 22.48], [-1.47, -3.37, 23.22], [-2.93, -0.84, 24.67], [-1.47, -2.54, 25.42], [-2.93, -4.26, 26.2], [-1.47, -1.69, 27.63], [-2.92, -5.03, 28.3], [-1.47, -3.33, 29.14], [-5.86, -5.9, 6.99], [-4.4, -7.56, 7.85], [-5.86, -9.3, 8.48], [-4.4, -6.81, 9.94], [-5.86, -10.17, 10.7], [-4.39, -8.48, 11.43], [-5.86, -5.92, 12.89], [-4.4, -7.63, 13.63], [-5.86, -9.35, 14.38], [-4.4, -6.8, 15.83], [-2.93, 0.0, 16.58], [-4.4, -8.46, 17.33], [-5.86, -5.92, 18.78], [-4.4, -7.63, 19.53], [-5.86, -9.35, 20.28], [-4.4, -6.8, 21.73], [-2.93, 0.0, 22.48], [-4.4, -8.46, 23.22], [-5.86, -5.93, 24.67], [-4.39, -7.63, 25.42], [-5.86, -9.34, 26.17], [-4.39, -6.79, 27.64], [-5.87, -10.1, 28.25], [-4.42, -8.41, 29.15], [-2.93, -5.9, 6.99], [-10.26, -7.56, 7.85], [-2.93, -9.3, 8.48], [-10.26, -6.81, 9.94], [-2.93, -10.17, 10.7], [-10.26, -8.48, 11.43], [-2.93, -5.92, 12.89], [-10.26, -7.63, 13.63], [-2.93, -9.35, 14.38], [-10.26, -6.8, 15.83], [0.0, 0.0, 16.58], [-10.26, -8.46, 17.33], [-2.93, -5.92, 18.78], [-10.26, -7.63, 19.53], [-2.93, -9.35, 20.28], [-10.26, -6.8, 21.73], [0.0, 0.0, 22.48], [-10.26, -8.46, 23.22], [-2.93, -5.92, 24.68], [-10.26, -7.63, 25.42], [-2.93, -9.35, 26.2], [-10.25, -6.79, 27.64], [-2.94, -10.11, 28.3], [-10.23, -8.43, 29.16], [-8.24, -6.81, 48.99], [-7.51, -4.27, 49.1], [-7.5, -4.26, 46.26], [-1.41, -3.42, 46.23], [-6.79, -1.72, 43.44], [-7.52, -4.27, 43.44], [-7.52, -4.27, 40.64], [-4.83, -5.11, 40.64], [-6.79, -1.72, 37.84], [-7.52, -4.27, 37.84], [-7.52, -4.31, 35.02], [-6.84, -1.75, 35.01], [-6.76, -1.87, 31.93], [-7.68, -4.42, 32.32], [-2.87, -8.51, 48.99], [-2.14, -5.96, 49.1], [-2.13, -5.96, 46.26], [-4.83, -5.11, 46.23], [-1.41, -3.42, 43.44], [-2.14, -5.96, 43.44], [-2.14, -5.96, 40.64], [-8.25, -6.81, 40.64], [-1.41, -3.42, 37.84], [-2.14, -5.96, 37.84], [-2.14, -5.95, 35.12], [-1.41, -3.41, 34.93], [-1.45, -3.32, 32.02], [-2.61, -5.72, 30.96], [-3.36, -0.03, 48.99], [-5.56, -7.66, 49.1], [-5.55, -7.65, 46.26], [-8.25, -6.81, 46.23], [-4.83, -5.11, 43.44], [-5.56, -7.66, 43.44], [-5.56, -7.66, 40.64], [-2.88, -8.51, 40.64], [-4.83, -5.11, 37.84], [-5.56, -7.66, 37.84], [-5.58, -7.62, 35.08], [-4.79, -5.09, 35.05], [-4.94, -4.96, 32.2], [-5.5, -7.57, 32.43], [-6.78, -1.72, 48.99], [-8.98, -9.35, 49.1], [-8.97, -9.35, 46.26], [-2.87, -8.5, 46.23], [-8.25, -6.81, 43.44], [-8.98, -9.35, 43.44], [-8.98, -9.35, 40.64], [-3.37, -0.03, 40.64], [-8.25, -6.81, 37.84], [-8.98, -9.35, 37.84], [-8.97, -9.39, 35.0], [-8.31, -6.83, 35.03], [-8.09, -7.03, 31.92], [-9.0, -9.48, 32.31], [-1.4, -3.42, 48.99], [-0.67, -0.87, 49.1], [-0.67, -0.87, 46.26], [-3.36, -0.02, 46.23], [-2.88, -8.51, 43.44], [-0.68, -0.87, 43.44], [-0.68, -0.87, 40.64], [-6.79, -1.72, 40.64], [-2.88, -8.51, 37.84], [-0.68, -0.87, 37.84], [-0.66, -0.86, 35.1], [-2.86, -8.49, 34.89], [-2.87, -8.36, 31.87], [-0.45, -0.73, 31.08], [-4.82, -5.11, 48.99], [-4.09, -2.57, 49.1], [-4.08, -2.57, 46.26], [-6.78, -1.72, 46.23], [-3.37, -0.03, 43.44], [-4.1, -2.57, 43.44], [-4.1, -2.57, 40.64], [-1.41, -3.42, 40.64], [-3.37, -0.03, 37.84], [-4.1, -2.57, 37.84], [-4.13, -2.53, 35.09], [-3.3, -0.01, 35.07], [-6.31, -10.08, 32.2], [-4.03, -2.44, 32.44]], "largest_force_eV_per_A": 0.029}, "notes_on_the_results": {"warnings": ["The interface has rearranged, moving an atom of Cl in NaCl by 1.4 Å. The work includes that, and another search could end elsewhere."]}, "run_times": ["structure search with the learned potential PET-MAD and D3 (228 atoms): 371 s on 16 vCPUs (AMD EPYC).", "r²SCAN+rVV10 potentials and edges of a bulk crystal in our DFT code, 2 runs (2 to 6 atoms): 4 to 11 s each on 16 vCPUs (AMD EPYC).", "HSE06 band edges of a bulk crystal in our DFT code, 2 runs (2 to 6 atoms): 5 to 7 s each on 16 vCPUs (AMD EPYC, Intel Xeon).", "r²SCAN+rVV10 relaxation of a slab in our DFT code, 3 runs (84 to 228 atoms): 53 to 696 s each on 16 vCPUs (AMD EPYC, Intel Xeon).", "r²SCAN+rVV10 single point of a slab in our DFT code, 3 runs (84 to 228 atoms): 61 to 413 s each on 16 vCPUs (AMD EPYC, Intel Xeon)."]}